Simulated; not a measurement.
{"property": "nucleation of a metal on a surface: a small cluster, flat against heaped", "metal": "Al", "atoms": 6, "substrate": "monolayer 1T-HfS₂", "series": ["Al clusters on monolayer 1T-HfS₂, by the number of atoms", "Clusters of 6 atoms on monolayer 1T-HfS₂, by the metal", "Clusters of 6 Al atoms, by the substrate"], "slab": "It's one free-standing layer. Its cell has 48 atoms.", "method": "Plane-wave PAW DFT, with a dipole correction, a 2×2 k-mesh and 0.03 eV of Gaussian smearing, from which the energies are extrapolated to none. r²SCAN+rVV10 (cutoff 450 eV) chose the structures. PBEsol (420 eV) and rev-vdW-DF2 (420 eV) relaxed those again wherever they give a value, with no wider search. Each of these has its own lattice constant. HSE06+D3(BJ) (420 eV) gives single points on r²SCAN+rVV10's structures. In the DFT code each final energy had a search for lower electronic states with collinear spins, which doesn't try every magnetic order. There is no spin–orbit, zero-point or thermal term, and no vibrations were calculated. The free atom is in each method's lowest state, which needn't be the real atom's.", "search": "The learned potentials PET-MAD-S v1.6.0 and PET-OMat-S v1.0.0 (with D3) and a third one relaxed 550 random, grown and altered starts, and any that split or came within 4.3 Å of its periodic image was dropped. r²SCAN+rVV10 at 450 eV on a 1×1 k-mesh shifted off Γ began to relax 20 of their low structures, and went on with 6, of which 4 had the full settings. A potential also chose some of the relaxations' steps, but every structure here ends on DFT's own forces (at most 0.06 eV/Å, or 0.08 in the other relaxed methods).", "definitions": "A cluster is heaped if an atom sits on top of others, or stands over 1.2 Å above one and clearly further from the slab, so an upright one counts. Any other is called flat, and can be tilted, puckered or even three-dimensional. Either may be a saddle. One under which a bond of the slab has parted counts apart, as reacted. Reactions, alloying and defects weren't searched for. But for their difference, the energies are of the lower of flat and heaped, and a positive binding is a gain.", "known_errors": "This method missed our own marks against measurements. In r²SCAN+rVV10, dimers' binding on metals had a median error of 47% (0.09 eV; always guessing the measured median gives 34%), too strong in 6 of 14, with the right sign in 10 of 11 changes over 0.1 eV. Lone atoms' binding, nearly all on metals, had a median error of 26% (0.53 eV; always guessing the measured median gives 15%), too strong in 21 of 26, with the right sign in 48 of 62 changes over 0.1 eV. Whether the flat cluster of six is the lower gave the observed wetting in 50 of 59 pairs, and wrongly said 'wets' in 9 and 'does not wet' in 0, while guessing that metals alone are wetted gets 50. No nitride, silica or passivated face was among these. A search of twice the effort from another seed, on 25 random pairs of this sort, ended over 0.1 eV lower for 8 of 129 structures and as much higher for 1 (by at most 1.2 eV, or 11% of that one's binding against free atoms). It found 6 forms that the first hadn't, and missed 3. With a denser mesh (and a metal one layer thicker) or a wider sheet, the binding per atom of 12 clusters of four against free atoms moved by at most 0.09 eV (2%). Heaped less flat moved by at most 0.11 eV (10% of its mean size), but for one case whose new search missed the lowest heap, by 2.0 eV.", "doubts": ["Some of these results are doubtful; see the notes after them."], "energies_eV": {"heaped less flat, for the whole cluster (positive if flat is lower)": {"r²SCAN+rVV10": -0.06, "PBEsol": -0.21, "rev-vdW-DF2": 0.03, "HSE06+D3(BJ)": 0.2}, "binding per atom, against lone adatoms": {"r²SCAN+rVV10": 0.15, "PBEsol": -0.05, "rev-vdW-DF2": -0.1, "HSE06+D3(BJ)": 0.15}, "binding of the last atom, against a lone adatom": {"r²SCAN+rVV10": 0.49, "PBEsol": -0.02, "rev-vdW-DF2": 0.06}, "energy per atom over the bulk metal": {"r²SCAN+rVV10": 1.21, "PBEsol": 1.01, "rev-vdW-DF2": 0.91}, "binding per atom, against free atoms": {"r²SCAN+rVV10": 2.53, "PBEsol": 2.8, "rev-vdW-DF2": 2.44, "HSE06+D3(BJ)": 2.55}, "binding against two clusters, of 4 and 2 atoms": {"r²SCAN+rVV10": 0.65, "PBEsol": -0.32, "HSE06+D3(BJ)": 0.67}, "binding against two clusters, of 3 and 3 atoms": {"r²SCAN+rVV10": 0.68, "PBEsol": -0.13, "rev-vdW-DF2": -0.06}}, "agreement_on_the_sign": {"heaped less flat, for the whole cluster (positive if flat is lower)": "the methods disagree", "binding per atom, against lone adatoms": "the methods disagree"}, "structures_in_r²SCAN+rVV10": {"surface_cell_ang": [[14.53, 0.0], [7.27, 12.59]], "flat": {"shape": "planar", "raised_atoms": 0, "distances_between_neighbours_ang": [2.59, 2.59, 2.61, 2.63, 2.63, 2.64, 3.08], "each_atom's_nearest_in_the_slab_ang": ["S 2.46, S 2.76", "S 2.41", "S 2.38", "S 2.51", "S 2.40", "S 2.39, S 2.74"], "heights_over_the_clean_slab's_highest_atom_but_H_ang": [1.82, 1.94, 2.0, 2.45, 2.29, 1.82], "largest_move_of_a_slab_atom_but_H_ang": 0.24, "atoms'_Hirshfeld_moments_muB": [0.0, 0.0, 0.1, -0.1, 0.6, 0.1], "moment_of_the_cell_muB": 0.1, "work_function_eV": 4.37, "binding_within_the_cluster_lifted_off_and_frozen_eV": 10.66, "binding_of_that_frozen_cluster_to_the_slab_eV": 4.46, "distance_to_its_periodic_image_ang": 8.0, "atoms_from_its_middle_ang": ["Al 0.69 1.89 -0.23", "Al -1.95 0.31 -0.11", "Al -0.87 -2.09 -0.05", "Al -1.67 2.88 0.39", "Al 1.62 -2.74 0.24", "Al 2.18 -0.25 -0.23"], "nearest_slab_atoms_ang": ["S -1.59 -3.18 -2.04", "S 3.74 -0.07 -2.04", "S 1.98 -3.21 -2.09", "S -3.37 -0.02 -2.03", "S 1.92 3.01 -2.05", "S -1.61 3.04 -2.11", "S 0.24 -0.03 -2.16"]}, "heaped": {"shape": "three-dimensional", "raised_atoms": 2, "distances_between_neighbours_ang": [2.52, 2.52, 2.56, 2.57, 2.6, 2.72, 2.81, 2.99, 3.36], "each_atom's_nearest_in_the_slab_ang": ["S 3.28", "S 2.41, S 2.47, S 2.56", "S 4.03", "S 2.39", "S 2.47", "S 2.35, S 2.36, S 2.48"], "heights_over_the_clean_slab's_highest_atom_but_H_ang": [3.03, 1.36, 3.67, 2.26, 2.35, 1.22], "largest_move_of_a_slab_atom_but_H_ang": 0.44, "bader_charge_e": 3.59, "atoms'_Hirshfeld_moments_muB": [0.0, 0.0, 0.0, 0.0, 0.0, 0.0], "moment_of_the_cell_muB": 0.0, "work_function_eV": 4.36, "binding_within_the_cluster_lifted_off_and_frozen_eV": 10.88, "binding_of_that_frozen_cluster_to_the_slab_eV": 4.3, "distance_to_its_periodic_image_ang": 10.2, "atoms_from_its_middle_ang": ["Al -0.65 -0.55 0.71", "Al 1.47 -1.37 -0.95", "Al 1.78 -0.30 1.35", "Al -1.51 1.92 -0.05", "Al 1.05 1.82 0.03", "Al -2.13 -1.52 -1.10"], "nearest_slab_atoms_ang": ["S -3.85 -0.58 -2.38", "S -2.16 -3.51 -2.35", "S -2.11 2.57 -2.27", "S 3.21 -0.54 -2.40", "S 1.49 2.55 -2.28", "S 1.47 -3.46 -2.27", "S -0.36 -0.56 -2.56", "Hf -2.18 -1.58 -4.19", "Hf 1.52 -1.57 -4.11"]}}, "states_in_HSE06+D3(BJ)": {"flat": {"moment_of_the_cell_muB": 0.0, "work_function_eV": 4.27}, "heaped": {"moment_of_the_cell_muB": 0.5, "work_function_eV": 4.22}, "clean slab": {"band_edges_from_the_vacuum_on_a_3x3_mesh_through_Gamma_eV": [-7.02, -4.89]}, "D3's_part_of_heaped_less_flat_which_can_jump_with_coordination_eV": 0.15}, "lone_adatom": {"binding_against_the_free_atom_eV": {"r²SCAN+rVV10": 2.38, "PBEsol": 2.85, "rev-vdW-DF2": 2.54, "HSE06+D3(BJ)": 2.4}, "in_r²SCAN+rVV10": {"each_atom's_nearest_in_the_slab_ang": ["S 2.60, S 2.60, S 2.60"], "heights_over_the_clean_slab's_highest_atom_but_H_ang": [1.61], "largest_move_of_a_slab_atom_but_H_ang": 0.12, "bader_charge_e": 1.03, "atoms'_Hirshfeld_moments_muB": [0.0], "moment_of_the_cell_muB": 0.0, "work_function_eV": 4.88}}, "free_atom's_unpaired_electrons": {"r²SCAN+rVV10": 1.0, "PBEsol": 1.0, "rev-vdW-DF2": 1.0, "HSE06+D3(BJ)": 1.0}, "bulk_metal_cohesive_energy_eV": {"r²SCAN+rVV10": 3.74, "PBEsol": 3.81, "rev-vdW-DF2": 3.35}, "clean_slab_in_r²SCAN+rVV10": {"band_edges_from_the_vacuum_on_a_3x3_mesh_through_Gamma_eV": [-6.71, -5.08]}, "other_runs": "Those of the lone adatom, the clean slab and the other references are in this pair's record of two atoms, and each smaller cluster's in its own.", "notes_on_the_results": {"doubts": ["With 6 Al a learned potential gave a lower structure that came too near its periodic image, such as an endless chain, so a larger cell may hold a lower and longer shape.", "The program questioned the state or energy of the lone adatom in HSE06+D3(BJ) (excitonic_instability) and the flat cluster in HSE06+D3(BJ) (excitonic_instability)."]}, "run_times": ["relaxations with a learned potential, and not DFT, 5 runs (54 atoms): 2 to 19 s each on one shared H100.", "search for a cluster's structures on the learned potential PET-MAD-S v1.6.0 (54 atoms): 335 s on 8 vCPUs (Intel Xeon).", "search for a cluster's structures on the learned potential PET-OMat-S v1.0.0 (54 atoms): 217 s on 8 vCPUs (AMD EPYC).", "r²SCAN+rVV10 points of a first look at a cluster, in the DFT code, 10 runs (54 atoms): 11 to 26 s each on one H100.", "r²SCAN+rVV10 points of a first look at a cluster (first steps chosen on PET-MAD-S v1.6.0, corrected to them), in the DFT code, 4 runs (54 atoms): 18 to 31 s each on one H100.", "r²SCAN+rVV10 points of a first look at a cluster (first steps chosen on PET-OMat-S v1.0.0, corrected to them), in the DFT code, 6 runs (54 atoms): 19 to 60 s each on one H100.", "r²SCAN+rVV10 points that relax a cluster (first steps chosen on PET-OMat-S v1.0.0, corrected to them), in the DFT code, 2 runs (54 atoms): 15 s each on one H100.", "r²SCAN+rVV10 points that relax a cluster, in the DFT code, 3 runs (54 atoms): 9 to 11 s each on one H100.", "r²SCAN+rVV10 points that relax a cluster (first steps chosen on PET-MAD-S v1.6.0, corrected to them), in the DFT code (54 atoms): 25 s on one H100.", "r²SCAN+rVV10 points that relax a cluster, with the search for lower states (first steps chosen on PET-OMat-S v1.0.0, corrected to them), in the DFT code (54 atoms): 39 s on one H100.", "r²SCAN+rVV10 points that relax a cluster, with the search for lower states, in the DFT code, 2 runs (54 atoms): 25 to 30 s each on one H100.", "r²SCAN+rVV10 points that relax a cluster, with the search for lower states (first steps chosen on PET-MAD-S v1.6.0, corrected to them), in the DFT code (54 atoms): 36 s on one H100.", "PBEsol points that relax a cluster, with the search for lower states, in the DFT code, 2 runs (54 atoms): 21 to 23 s each on one H100.", "rev-vdW-DF2 points that relax a cluster, with the search for lower states, in the DFT code, 2 runs (54 atoms): 22 to 39 s each on one H100.", "HSE06+D3(BJ) single point of a cluster on its slab, with the search for lower states, in the DFT code, 2 runs (54 atoms): 43 to 64 s each on one H100.", "r²SCAN+rVV10 single points of a cluster lifted off its slab, with the search for lower states, in the DFT code, 2 runs (6 atoms): 12 to 13 s each on one H100."]}